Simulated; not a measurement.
{"material": "Fd-3m TiW(110) [bcc (110)] on Pm-3m LaAlO₃(110)", "family": "metals on semiconductors and insulators", "design": {"substrate": "LaAlO3 Pm-3m", "film": "TiW", "fit": 1}, "method": "One abrupt interface between two stoichiometric slabs in vacuum, at 0 K, with the film strained to the substrate. Indices are on the axes of each space group's standard setting. Each crystal was relaxed beforehand in r²SCAN+rVV10 in VASP. The learned potential PET-MAD ranked its faces and endings, and with D3 chose the arrangement, and but for magnetic metals and some other magnets set the film's thinning and inner displacements and each slab's far face, which DFT holds as they are. r²SCAN+rVV10 in our DFT code (PAW, 480 eV, dipole correction) relaxed up to 6 Å on each side of the interface, and the same atoms of each slab alone, for up to three pairs of endings. The values are those of the pair with the highest work of separation less the cost of its two cuts, which is the potential's less what the bare slabs gain in DFT. Band edges are those of the unstrained bulk crystals in HSE06, plus any spin–orbit shift from r²SCAN in VASP, lined up by the atoms' potentials in each slab's middle, and followed to the interface along any field there.", "check_against_measurements": {"summary": "The barriers were compared with published measurements on 249 pairs, whatever face was measured and with a pair's two barriers related by its measured gap, and were 0.45 eV off for electrons and 0.53 for holes (root mean square), with the largest misses on wide gaps. Their differences between two substrates under one metal beat predicting none, though for electrons only narrowly without the gaps of over 5 eV, but those between two metals on one substrate didn't: they were 0.44 eV off against 0.38, though 70% of those measured at 0.2 eV or more had the right sign. The works were compared with those of 62 pairs, mostly from liquid drops on ceramics or glass and then raised by 28% (the median by which the solid metals' calculated surface energies exceed their liquids' measured surface tensions), and were 0.76 J/m² too high on average, most of all on nitrides, SiC and diamond, and their differences were worse than predicting none (1.04 against 0.54 J/m²). The dipole is unchecked. Where two metals' barriers were calculated to differ by 0.65 eV or more, the measured difference was typically a third of that, so a ranking of metals is the calculation's, and may not hold in real contacts. The 25 electron barriers that were calculated at 0.6 eV or less, with 1.5 eV or more for holes, were 0.5 eV too low on average. About a fifth of the library was added after this comparison: most of its magnets, ordered alloys and semimetals, every crystal of over 24 atoms, and those with Pr, Nd or a noble gas. Eleven electron barriers with those metals, seven of them Cr's, were then 0.77 eV off, or 0.43 without Cr on BN, which was 2.2 eV too low. Three more were stopped unfinished.", "properties": {"electron barrier": {"bar": "missed, with an error in a change of substrate of 0.63 eV, against a bar of 0.40 and 1.31 for predicting no change", "least_change_taken_as_resolved": "0.65 eV"}, "hole barrier": {"bar": "missed, with an error in a change of substrate of 0.80 eV, against a bar of 0.40 and 1.71 for predicting no change", "least_change_taken_as_resolved": "0.8 eV"}}, "failed": {"a barrier's change between two metals on one substrate": "an error of 0.44 eV, against a bar of 0.40 and 0.38 for predicting no change", "work of separation": "an error in a change of 1.04 J/m², against a bar of 0.45 and 0.54 for predicting no change"}}, "known_limit": "Against measurements of liquid metals on crystals with a gap, this method's works of separation did worse than predicting no change. They are those of ideal, clean faces, and can be many times the measured ones, above all on diamond, SiC and nitrides.", "warnings": ["TiW is a small ordered cell, which stands for a crystal whose mixed atoms are usually disordered.", "Nothing tests how far the two crystals would react in time, or whether this interface could be grown. Other faces, endings or oxygen contents can give very different values."], "caution": "Some of these results are doubtful; see the notes after them.", "substrate": {"formula": "LaAlO3", "space_group": "Pm-3m", "lattice_lengths_A": [3.775, 3.775, 3.775], "face": "(110)", "cells_in_the_ending": 1, "outer_planes_before_relaxing": "O, LaAlO at 1.3 Å, O₂ at 2.7 Å (the cut goes through a plane of O₂, and leaves it partly filled, with O)", "on_the_relaxed_bare_face": "each element's outermost atom lies at a depth of 0.0 Å for O, 0.9 Å for La and 1.1 Å for Al", "hse06_gap_eV": 4.87, "r2scan_rvv10_gap_without_spin_orbit_coupling_eV": 4.0, "spin_orbit_coupling_included": true, "bare_ionisation_energy_eV": 7.39, "bare_electron_affinity_eV": 2.53}, "film": {"formula": "TiW", "space_group": "Fd-3m", "lattice_lengths_A": [6.341, 6.341, 6.341], "face": "(110)", "cells_in_the_ending": 1, "outer_planes_before_relaxing": "Ti₂W₂, Ti₂W₂ at 2.2 Å", "on_the_relaxed_bare_face": "each element's outermost atom lies at a depth of 0.0 Å for Ti and 0.2 Å for W", "note": "The lattice lengths are the unstrained crystal's, and the bare levels the strained film's.", "bare_work_function_eV": 4.61}, "fit": "2 cells of TiW(110) on 3 of LaAlO₃(110), with [001] along [1-11], in 60.5 Å² and 153 atoms; the film is strained by +3.1% and +3.1% in the plane and −3.5% along its normal", "values": {"electron_barrier_eV": 0.41, "hole_barrier_eV": 4.46, "work_of_separation_J_per_m2": 2.26, "shortest_distance_across_A": 2.1, "interface_dipole_eV": 1.67}, "standard_errors": {}, "definitions": {"electron_barrier_eV": "The substrate's conduction edge less the Fermi level.", "hole_barrier_eV": "The Fermi level less the substrate's valence edge.", "work_of_separation_J_per_m2": "The energy to part the interface into two relaxed slabs, with the film still strained.", "shortest_distance_across_A": "The shortest distance between an atom of the substrate and one of the film.", "interface_dipole_eV": "How far joining raises the film's levels against the substrate's, from where a common vacuum level puts them."}, "search": ["the learned potential PET-MAD, with D3's dispersion, relaxed 32 placings, and has a work of separation of 2.54 J/m² for this one", "LaAlO₃ ends, before relaxing and in one cell of its face, in O, LaAlO at 1.3 Å, O₂ at 2.7 Å (the cut goes through a plane of O₂, and leaves it partly filled, with O)", "TiW ends, before relaxing and in one cell of its face, in Ti₂W₂, Ti₂W₂ at 2.2 Å", "TiW's indices are on its ordered cell's axes, and its (110) is the (110) face of its parent bcc"], "other_endings": [], "bonding": "shortest distance across 2.10 Å (Ti–O, the film's atom first); contacts within 1.17 times their covalent radii and 0.7 Å of both atoms' shortest: Ti–O 8.3 per nm² at 2.10–2.35 Å, W–O 6.6 per nm² at 2.18–2.23 Å, W–Al 1.7 per nm² at 2.85 Å, Ti–Al 1.7 per nm² at 2.89 Å, Ti–La 1.7 per nm² at 3.01 Å", "structure": {"cell_A": [[3.775, 5.338, 0.0], [-7.55, 5.338, 0.0], [0.0, 0.0, 44.8]], "symbols": "O La Al O O O La Al O O O La Al O O O La Al O O O La Al O O O La Al O O O La Al O O O La Al O O O La Al O O O La Al O O O La Al O O O La Al O O O La Al O O O La Al O O O La Al O O O La Al O O O La Al O O O La Al O O O La Al O O O La Al O O O La Al O O Ti Ti W W Ti Ti W W Ti Ti W W Ti Ti W W Ti Ti W W Ti Ti W W Ti Ti W W Ti Ti W W Ti Ti W W Ti Ti W W Ti Ti W W Ti Ti W W", "substrate_atoms": 105, "positions_from_the_learned_potential_A": [[-5.66, 4.32, 7.11], [-3.77, 10.61, 8.07], [-1.89, 8.16, 8.18], [-3.77, 7.87, 8.01], [-1.89, 6.62, 9.32], [-1.89, 9.23, 9.63], [-3.78, 7.99, 10.82], [-5.66, 5.34, 10.79], [0.0, 0.02, 10.79], [-5.66, 4.06, 12.2], [-1.89, 6.72, 12.08], [-3.77, 5.34, 13.47], [-1.89, 8.01, 13.47], [-3.77, 8.01, 13.47], [-1.89, 6.67, 14.8], [-5.66, 4.0, 14.8], [-3.77, 8.01, 16.14], [-1.89, 5.34, 16.14], [-3.77, 5.34, 16.14], [-1.89, 9.34, 17.47], [-1.89, 6.67, 17.47], [-3.77, 5.34, 18.81], [-1.89, 8.01, 18.81], [-3.77, 8.01, 18.81], [-1.9, 6.69, 20.22], [-5.65, 4.01, 20.14], [-3.77, 8.0, 21.43], [-1.89, 5.33, 21.52], [-3.78, 5.32, 21.53], [-1.96, 9.29, 22.78], [-1.91, 6.58, 22.97], [-3.83, 5.23, 24.14], [-1.91, 7.99, 24.17], [-3.8, 7.9, 24.22], [-2.14, 9.45, 25.42], [1.89, 4.32, 7.11], [0.0, 5.28, 8.07], [1.89, 2.82, 8.18], [0.0, 2.53, 8.01], [-5.66, 6.62, 9.32], [1.89, 3.9, 9.63], [-0.0, 2.65, 10.82], [1.89, 5.34, 10.79], [0.0, 5.36, 10.79], [1.89, 4.06, 12.2], [-5.66, 6.72, 12.08], [0.0, 0.0, 13.47], [1.89, 2.67, 13.47], [0.0, 2.67, 13.47], [-5.66, 6.67, 14.8], [1.89, 4.0, 14.8], [0.0, 2.67, 16.14], [-5.66, 5.34, 16.14], [0.0, 0.0, 16.14], [1.89, 4.0, 17.47], [-5.66, 6.67, 17.47], [0.0, 0.0, 18.81], [-5.66, 8.01, 18.81], [0.0, 2.67, 18.81], [-5.64, 6.7, 20.18], [1.87, 4.01, 20.14], [-0.01, 2.68, 21.42], [-5.67, 5.32, 21.47], [-0.0, 0.01, 21.43], [1.91, 3.96, 22.76], [-5.7, 6.63, 22.88], [-3.77, 10.67, 24.04], [-5.63, 7.99, 24.11], [0.05, 2.77, 24.31], [2.03, 4.05, 25.43], [-1.89, 4.32, 7.11], [-3.77, 5.28, 8.07], [-1.89, 2.82, 8.18], [0.0, 7.87, 8.01], [1.89, 6.62, 9.32], [-1.89, 3.9, 9.63], [-0.0, 7.99, 10.82], [-1.89, 5.34, 10.79], [-3.77, 5.36, 10.79], [-1.89, 4.06, 12.2], [-1.89, 1.38, 12.08], [0.0, 5.34, 13.47], [-1.89, 2.67, 13.47], [-3.77, 2.67, 13.47], [-1.89, 1.33, 14.8], [-1.89, 4.0, 14.8], [-0.0, 8.01, 16.14], [1.89, 5.34, 16.14], [0.0, 5.34, 16.14], [-1.89, 4.0, 17.47], [-1.89, 1.33, 17.47], [0.0, 5.34, 18.81], [-1.89, 2.67, 18.81], [-0.0, 8.01, 18.81], [-1.89, 1.36, 20.18], [-1.88, 4.0, 20.19], [-3.78, 2.68, 21.46], [1.9, 5.33, 21.45], [0.01, 5.36, 21.51], [-1.83, 3.96, 22.89], [1.95, 6.63, 22.89], [0.05, 5.31, 24.03], [-1.87, 2.59, 24.2], [-3.79, 2.69, 24.01], [-1.88, 4.82, 25.7], [-4.16, 4.43, 37.69], [-3.25, 9.72, 37.69], [-5.11, 7.08, 37.54], [-2.3, 7.06, 37.54], [-4.19, 8.4, 35.51], [-3.23, 5.75, 35.5], [-1.35, 8.41, 35.55], [-6.07, 5.74, 35.55], [-4.19, 4.41, 33.34], [-3.24, 9.75, 33.34], [-5.13, 7.07, 33.34], [-2.29, 7.08, 33.34], [-4.2, 8.42, 31.13], [-3.25, 5.76, 31.2], [-1.37, 8.4, 31.21], [-6.08, 5.76, 31.16], [-4.2, 4.42, 29.09], [-3.29, 9.76, 28.93], [-5.13, 7.12, 28.93], [-2.28, 7.1, 29.06], [-4.03, 8.38, 26.51], [-3.16, 5.76, 27.05], [-1.23, 8.41, 27.03], [-5.98, 5.79, 26.86], [-0.39, 1.76, 37.69], [0.52, 7.05, 37.69], [-1.33, 4.41, 37.54], [1.47, 4.39, 37.54], [-0.42, 5.73, 35.51], [0.54, 3.08, 35.5], [2.42, 5.74, 35.55], [-2.29, 3.08, 35.55], [-0.41, 1.74, 33.34], [0.54, 7.08, 33.34], [-1.36, 4.4, 33.34], [1.48, 4.42, 33.34], [-0.41, 5.73, 31.21], [0.55, 3.07, 31.13], [2.43, 5.73, 31.16], [-2.28, 3.08, 31.22], [-0.39, 1.73, 28.93], [0.56, 7.04, 29.08], [-1.34, 4.38, 29.07], [1.47, 4.39, 28.95], [-0.56, 5.75, 26.97], [0.54, 2.96, 26.52], [2.2, 5.77, 26.82], [-2.32, 3.05, 26.93]], "relaxed_positions_A": [[-5.66, 4.32, 7.11], [-3.77, 10.61, 8.07], [-1.89, 8.16, 8.18], [-3.77, 7.87, 8.01], [-1.89, 6.62, 9.32], [-1.89, 9.23, 9.63], [-3.78, 7.99, 10.82], [-5.66, 5.34, 10.79], [0.0, 0.02, 10.79], [-5.66, 4.06, 12.2], [-1.89, 6.72, 12.08], [-3.77, 5.34, 13.47], [-1.89, 8.01, 13.47], [-3.77, 8.01, 13.47], [-1.89, 6.67, 14.8], [-5.66, 4.0, 14.8], [-3.77, 8.01, 16.14], [-1.89, 5.34, 16.14], [-3.77, 5.34, 16.14], [-1.89, 9.34, 17.47], [-1.89, 6.67, 17.47], [-3.77, 5.34, 18.81], [-1.89, 8.01, 18.81], [-3.77, 8.01, 18.81], [-1.91, 6.71, 20.19], [-5.64, 4.04, 20.1], [-3.77, 8.0, 21.47], [-1.87, 5.34, 21.51], [-3.77, 5.35, 21.53], [-1.95, 9.28, 22.72], [-1.85, 6.6, 22.94], [-3.82, 5.29, 24.18], [-1.91, 8.04, 24.11], [-3.8, 7.91, 24.08], [-2.03, 9.45, 25.33], [1.89, 4.32, 7.11], [0.0, 5.28, 8.07], [1.89, 2.82, 8.18], [0.0, 2.53, 8.01], [-5.66, 6.62, 9.32], [1.89, 3.9, 9.63], [-0.0, 2.65, 10.82], [1.89, 5.34, 10.79], [0.0, 5.36, 10.79], [1.89, 4.06, 12.2], [-5.66, 6.72, 12.08], [0.0, 0.0, 13.47], [1.89, 2.67, 13.47], [0.0, 2.67, 13.47], [-5.66, 6.67, 14.8], [1.89, 4.0, 14.8], [0.0, 2.67, 16.14], [-5.66, 5.34, 16.14], [0.0, 0.0, 16.14], [1.89, 4.0, 17.47], [-5.66, 6.67, 17.47], [0.0, 0.0, 18.81], [-5.66, 8.01, 18.81], [0.0, 2.67, 18.81], [-5.65, 6.7, 20.17], [1.87, 4.02, 20.12], [-0.01, 2.67, 21.46], [-5.68, 5.33, 21.47], [-0.01, -0.01, 21.41], [1.84, 3.97, 22.76], [-5.76, 6.62, 22.88], [-3.8, 10.66, 24.15], [-5.65, 8.02, 24.09], [0.02, 2.72, 24.34], [2.01, 3.93, 25.47], [-1.89, 4.32, 7.11], [-3.77, 5.28, 8.07], [-1.89, 2.82, 8.18], [0.0, 7.87, 8.01], [1.89, 6.62, 9.32], [-1.89, 3.9, 9.63], [-0.0, 7.99, 10.82], [-1.89, 5.34, 10.79], [-3.77, 5.36, 10.79], [-1.89, 4.06, 12.2], [-1.89, 1.38, 12.08], [0.0, 5.34, 13.47], [-1.89, 2.67, 13.47], [-3.77, 2.67, 13.47], [-1.89, 1.33, 14.8], [-1.89, 4.0, 14.8], [0.0, 8.01, 16.14], [1.89, 5.34, 16.14], [0.0, 5.34, 16.14], [-1.89, 4.0, 17.47], [-1.89, 1.33, 17.47], [0.0, 5.34, 18.81], [-1.89, 2.67, 18.81], [0.0, 8.01, 18.81], [-1.88, 1.37, 20.16], [-1.89, 4.03, 20.14], [-3.76, 2.69, 21.49], [1.89, 5.34, 21.46], [0.02, 5.39, 21.45], [-1.77, 3.97, 22.81], [1.95, 6.65, 22.89], [0.06, 5.4, 24.11], [-1.86, 2.72, 24.19], [-3.75, 2.76, 23.99], [-1.85, 4.34, 25.61], [-4.33, 4.23, 37.73], [-3.42, 9.51, 37.73], [-5.28, 6.88, 37.58], [-2.47, 6.85, 37.58], [-4.36, 8.19, 35.55], [-3.4, 5.55, 35.54], [-1.52, 8.2, 35.59], [-6.23, 5.54, 35.59], [-4.35, 4.2, 33.38], [-3.41, 9.55, 33.38], [-5.3, 6.87, 33.38], [-2.46, 6.88, 33.38], [-4.36, 8.21, 31.2], [-3.42, 5.55, 31.24], [-1.54, 8.19, 31.25], [-6.25, 5.56, 31.22], [-4.39, 4.18, 29.12], [-3.43, 9.57, 28.96], [-5.28, 6.91, 29.04], [-2.44, 6.9, 29.1], [-4.33, 8.09, 26.71], [-3.25, 5.42, 27.14], [-1.42, 8.2, 27.01], [-5.97, 5.59, 26.94], [-0.55, 1.56, 37.73], [0.35, 6.84, 37.73], [-1.5, 4.21, 37.58], [1.3, 4.18, 37.58], [-0.59, 5.52, 35.55], [0.37, 2.88, 35.54], [2.25, 5.53, 35.59], [-2.46, 2.87, 35.59], [-0.58, 1.53, 33.38], [0.37, 6.88, 33.38], [-1.53, 4.2, 33.38], [1.31, 4.21, 33.38], [-0.57, 5.53, 31.25], [0.36, 2.87, 31.19], [2.26, 5.51, 31.22], [-2.46, 2.86, 31.25], [-0.57, 1.52, 28.95], [0.37, 6.82, 29.13], [-1.51, 4.14, 29.12], [1.31, 4.16, 29.03], [-0.71, 5.51, 27.01], [0.44, 2.76, 26.58], [2.02, 5.54, 26.94], [-2.55, 2.71, 26.96]], "largest_force_eV_per_A": 0.033}, "notes_on_the_results": {"warnings": ["LaAlO₃'s bare levels, and so the dipole, are those of its partly filled plane, and may be far from a real surface's. So may the line-up, where the crystals hardly bond."]}, "run_times": ["structure search with the learned potential PET-MAD and D3 (153 atoms): 258 s on 16 vCPUs (Intel Xeon).", "r²SCAN+rVV10 potentials and edges of a bulk crystal in our DFT code (5 atoms): 4 s on 16 vCPUs (AMD EPYC).", "HSE06 band edges of a bulk crystal in our DFT code (5 atoms): 5 s on 16 vCPUs (AMD EPYC).", "r²SCAN+rVV10 relaxation of a slab in our DFT code, 3 runs (48 to 153 atoms): 91 to 2,339 s each on 16 vCPUs (Intel Xeon).", "r²SCAN+rVV10 single point of a slab in our DFT code, 3 runs (48 to 153 atoms): 127 to 561 s each on 16 vCPUs (Intel Xeon)."]}